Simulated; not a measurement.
{"formula": "Ra3HgNb2O9", "space_group": "P-3m1", "property": "effective masses", "method": {"name": "r²SCAN without spin–orbit coupling or phonons, as the bare bands' conductivity masses, averaged over each edge's carriers at 300 K", "program": "The DFT code and BoltzTraP2 26.3.1", "known_error": "In our tests against HSE06 with spin–orbit coupling, r²SCAN's mean masses were 8% off for the electrons of 12 semiconductors and 13% off for the holes of nine, which were mostly too light."}, "notes": ["A carrier's mass is the harmonic mean over directions.", "The distance to the next band is the least at one k-point, among the states within 0.1 eV of the edge.", "Spin–orbit coupling on its heavy atoms can change the masses markedly.", "Coordinates of k are in the reciprocal axes of the conventional cell.", "The remaining notes are on the crystal's structure and ground state.", "Nearly all the compounds of Ra from which the hull is built are copies of like elements' compounds, so a missing competing phase is likelier than usual.", "In a wide-gap oxide of Ti, V, Nb, Ta, Mo or W, the gap in r²SCAN is typically 0 to 15% below the measured edge of absorption, by our tests."], "caution": "Some of these results are doubtful; see the notes after them.", "structure": {"cell": {"a": 5.988, "c": 7.421}, "sites": [["Ra", "1a", 0, 0, 0], ["Ra", "2d", "1/3", "2/3", 0.3339], ["Hg", "1b", 0, 0, 0.5], ["Nb", "2d", "1/3", "2/3", 0.8341], ["O", "3e", 0.5, 0, 0], ["O", "6i", 0.1794, 0.8206, 0.6916]], "relaxed_in": "r²SCAN", "starting_structure": "a guess, made by putting other elements into a known structure and scaling its cell"}, "values": {"electron_mass_mₑ": 1.1, "electron_masses_by_direction_mₑ": {"in the ab plane": 0.94, "along c": 1.6}, "electron_density_of_states_mass_mₑ": 1.9, "effective_density_of_conduction_states_at_300_K_per_cm3": 6.5e+19, "conduction_bottom_at": "K", "distance_to_the_next_conduction_band_eV": 0.19, "hole_mass_mₑ": 0.86, "hole_masses_by_direction_mₑ": {"in the ab plane": 0.82, "along c": 0.94}, "hole_density_of_states_mass_mₑ": 5.3, "effective_density_of_valence_states_at_300_K_per_cm3": 3e+20, "valence_top_at": "near k = (0.33, 0, 0.17)", "distance_to_the_next_valence_band_eV": 0.0}, "ground_state": {"method": "r²SCAN", "program": "dft", "energy_above_hull_meV_per_atom": 8, "magnetic_order": "none"}, "notes_on_the_results": {"notes": ["HSE06 puts the conduction bottom at Γ, so the electrons' masses may differ from these."]}, "run_times": {"this_property": ["r²SCAN single point with band energies, 2 runs (15 atoms, 36 k-points): 11 s (bands at 1 k-point) and 23 s (bands at 38 k-points) on 4 vCPUs (Intel Xeon).", "r²SCAN single point with band energies, 5 runs (15 atoms, 36 k-points): from 19 s (bands at 320 k-points) to 38 s (bands at 229 k-points) on 16 vCPUs, summing to 2.4 min.", "BoltzTraP2, band interpolation and Boltzmann transport (15 atoms, 8 bands, 755 irreducible k-points): 45 s on 4 vCPUs (AMD EPYC).", "Together these used 44 vCPU-minutes."]}}